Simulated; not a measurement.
{"formula": "Ca3LaPt8", "space_group": "R3m", "property": "plasma frequency and Fermi velocity", "method": {"name": "r²SCAN", "program": "The DFT code and BoltzTraP2 26.3.1", "known_error": "In our tests on 28 metals, its plasma frequencies missed the measured ones by 13% in the median and were mostly too high, most of all in the magnets Fe and FeSn, at 1.7 and 2.6 times the measured."}, "notes": ["BoltzTraP2 interpolated the bands from 98 irreducible k-points. The sums over the Fermi surface are at 300 K, without spin–orbit coupling. The plasma frequency is Drude's, unscreened. All electrons are taken to have one mean free path λ, which isn't calculated. Correlations that make electrons heavier are left out."], "structure": {"cell": {"a": 5.443, "c": 26.678}, "sites": [["Ca", "3a", 0, 0, 0], ["Ca", "3a", 0, 0, 0.1229], ["Ca", "3a", 0, 0, 0.4937], ["La", "3a", 0, 0, 0.6207], ["Pt", "3a", 0, 0, 0.3095], ["Pt", "3a", 0, 0, 0.8089], ["Pt", "9b", 0.1663, 0.8337, 0.3929], ["Pt", "9b", 0.1664, 0.8336, 0.8918]], "relaxed_in": "r²SCAN", "starting_structure": "a guess, made by putting other elements into another crystal's structure, and relaxing or resizing it with learned potentials"}, "values": {"plasma_frequency_eV": 4.02, "rms_fermi_velocity_1e5_m_per_s": 3.65, "resistivity_times_mean_free_path_1e-16_ohm_m2": 12.2, "lowest_plasma_frequency_eV": 3.98, "highest_plasma_frequency_eV": 4.11, "resistivity_times_mean_free_path_along_best_axis_1e-16_ohm_m2": 12.1, "resistivity_times_mean_free_path_along_worst_axis_1e-16_ohm_m2": 12.3}, "ground_state": {"method": "r²SCAN", "program": "dft", "energy_above_hull_meV_per_atom": 3, "magnetic_order": "none"}, "notes_on_the_results": {"notes": ["The plasma frequency is 3.98 eV in the ab plane and 4.11 along c, with a root mean square of 4.02. On their own k-mesh, these sums have 0.88 states per eV and atom at the Fermi level.", "The resistivity times λ is 12.3 × 10⁻¹⁶ Ω m² in the ab plane and 12.1 along c, with a harmonic mean of 12.2."]}, "run_times": {"this_property": ["r²SCAN single point with band energies (12 atoms, 196 k-points, bands at 48 k-points): 38 s on 4 vCPUs (AMD EPYC).", "r²SCAN single point with band energies, 2 runs (12 atoms, 196 k-points): 19 s (bands at 98 k-points) and 46 s (bands at 320 k-points) on 16 vCPUs (AMD EPYC).", "BoltzTraP2, band interpolation and Boltzmann transport, 2 runs (12 atoms, 8 bands): 4 s (48 irreducible k-points) and 4 s (98 irreducible k-points) on 4 vCPUs (Intel Xeon).", "Together these used 20 vCPU-minutes."]}}